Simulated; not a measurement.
{"subject": "Diffusion of Cl along the coincidence interface of Cu(111) with C-terminated 3C-SiC(-1-1-1)", "series": ["Solutes and the host's own atoms diffusing along the coincidence interface of Cu(111) with C-terminated 3C-SiC(-1-1-1), in which the moving element changes", "Diffusion of Cl along interfaces of Cu (fcc), in which the liner or cap changes"], "method": "Plane-wave PAW r²SCAN in our DFT code, at a cutoff of 450 eV, with no spin–orbit coupling, zero-point energy, tunnelling or entropy. The periodic cell has 163 sites and one defect, 9.1 Å from its images. Its size is fixed, as are the atoms at its second interface, 14.4 Å away through the Cu and 10.3 Å on the other side. The perfect crystal's cell has 108 sites, and meshes that are about as dense. A learned potential proposed the defect's forms and the hops between them, some of several atoms at once, from 4.5 Å into the Cu, where heights are negative, to 1.0 Å beyond the interface. The guest wasn't tried on the sites of the SiC or inside that, where it may lie lower. An optimiser of ours then relaxed on r²SCAN's forces the forms that might be lowest, and the forms and saddles of the lowest routes, aiming at 0.03 eV/Å, on 6 k-points and with a Gaussian smearing of 0.25 eV. Those runs had no spin. It passed by those of the host's hops that the potential, corrected by the case's DFT results, put about 0.3 eV or more under their route's top. Hops in which atoms pass from site to site in a ring round the cell were left out. Each relaxed hop was traced from end to end, in steps that move no atom by more than about 1 Å, so a short one may have no points but its ends and its top. No frequencies were calculated. Each energy is a single point on 34 k-points, with a search for lower electronic states, extrapolated from a smearing of 0.15 eV. There the program solves a few k-points and interpolates to the rest, and the search's trials take a coarser mesh. The other methods are such single points on r²SCAN's deciding structures, on 34 k-points, scaled to their own volume of Cu: PBEsol (390 eV, lengths × 0.9964) and RPBE (390 eV, lengths × 1.0269). Lengths, charges and moments are r²SCAN's. A route is a chain of hops that carries Cl on without end, at least partly along the named direction, and its migration barrier is its highest point over that defect's lowest form. A guest and its vacancy or extra atom travel together, within about half the cell's width, so routes on which they part are left out. Each activation energy counts from the lowest state in its own cell, so where the interface binds the mover it can have a higher one than the crystal and still carry more. An activation energy adds the cost of forming that defect from the lowest state of Cl in the same cell, with the host's atoms taken from or given to the perfect crystal.", "known_errors": "In random cases without a gap, a second search, twice as hard and on another potential, changed the easiest direction's value by 0.03 eV on average (2% of the mean value), and by over 0.1 eV in 4 of 32, and the other direction's by 0.02 eV on average (1% of the mean value), and by over 0.1 eV in 3 of 32. In tests, mostly of metals' grain boundaries, a new search in a cell of about twice the area changed the easiest direction's value by 0.15 eV on average (8% of the mean value), and by over 0.1 eV in 7 of 12, and the other direction's by 0.13 eV on average (6% of the mean value), and by over 0.1 eV in 3 of 11. One ordered boundary or interface at 0 K isn't a real one, which is more disordered and has many routes.", "lab_check": "This sort missed its lab check, of activation energies along wires' interfaces. Differences between liners or caps were off by 0.39 eV, or 128% of their measured size. Real liners and caps are often amorphous, and ours are crystals.", "clean_interface": {"method": "r²SCAN", "surface_cells_of_wire_and_partner": [13, 9], "angle_between_their_shortest_lattice_vectors_deg": 13.9, "wire_strain_percent": 0, "partner_principal_strains_percent": [-1.4, -1.4], "wire_thickness_A": 14.4, "partner_thickness_A": 10.3, "wire_atoms_in_a_full_layer": 13, "wire_atoms_added_at_the_interface": 0, "wires_outer_layers": [{"atoms": 13, "spacing_from_the_partners_first_layer_A": 1.86}], "pairs_across_the_interface": {"Cu-C": {"shortest_A": 1.98, "within_2.5_A": {"pairs_per_nm2": 26.4, "mean_A": 2.25}}, "Cu-Si": {"shortest_A": 2.51, "within_2.92_A": {"pairs_per_nm2": 16.7, "mean_A": 2.69}}}, "work_of_separation_J_m2": 3.07, "work_of_parting_one_layer_within_the_wire_J_m2": 3.39, "found_by": "learned potentials' searches over translations and the number of the wire's atoms, with the lowest forms relaxed in r²SCAN. The orientation and termination were chosen, and the interface was kept sharp."}, "in_the_perfect_crystal": [{"defect": "Cl on a site", "searched": {"PET-MAD": {"starts": 5, "forms": 1}, "r²SCAN": {"forms": 1}}, "forms": [{"form": "A", "Cl": {"neighbours_A": {"Cu": [2.6, 2.6, 2.6, 2.61, 2.61, 2.61, 2.61, 2.62, 2.62, 2.62, 2.62, 2.62]}, "next_atom_beyond_those_A": 3.58, "Voronoi_volume_A3": 12.6, "from_the_nearest_Cu_site_A": 0.01, "Bader_charge_e": -0.61}, "over_the_lowest_form_eV": {"r²SCAN": 0.0}}], "lowest_form_over_the_lowest_state_of_Cl_here_eV": {"r²SCAN": 0.0, "PBEsol": 0.0, "RPBE": 0.0}}, {"defect": "Cl in place of Cu, with one Cu vacancy", "searched": {"PET-MAD": {"starts": 20, "forms": 5, "paths": 17}, "r²SCAN": {"forms": 2, "paths": 1, "further_tops_looked_at": 3}}, "forms": [{"form": "A", "Cl": {"neighbours_A": {"Cu": [2.33, 2.33, 2.33, 2.33]}, "next_atom_beyond_those_A": 2.82, "Voronoi_volume_A3": 15.1, "from_the_nearest_Cu_site_A": 1.17, "Bader_charge_e": -0.59}, "emptiest_Cu_site_before_it_was_emptied": {"neighbours_A": {"Cu": [2.53, 2.53, 2.53, 2.53, 2.53, 2.53, 2.53, 2.53, 2.53, 2.53, 2.53, 2.53]}, "next_atom_beyond_those_A": 3.58, "Voronoi_volume_A3": 11.4}, "nearest_atom_to_that_site_now_A": 1.36, "Cl_to_that_A": 1.36, "over_the_lowest_form_eV": {"r²SCAN": 0.0}}, {"form": "B", "Cl": {"neighbours_A": {"Cu": [2.58, 2.58, 2.59, 2.59, 2.6, 2.6, 2.61, 2.62, 2.63, 2.63, 2.67, 2.68]}, "next_atom_beyond_those_A": 3.56, "Voronoi_volume_A3": 12.6, "from_the_nearest_Cu_site_A": 0.04, "Bader_charge_e": -0.61}, "emptiest_Cu_site_before_it_was_emptied": {"neighbours_A": {"Cu": [2.53, 2.53, 2.53, 2.53, 2.53, 2.53, 2.53, 2.53, 2.53, 2.53, 2.53, 2.53]}, "next_atom_beyond_those_A": 3.58, "Voronoi_volume_A3": 11.4}, "nearest_atom_to_that_site_now_A": 2.43, "Cl_to_that_A": 4.42, "over_the_lowest_form_eV": {"r²SCAN": 0.86}}], "lowest_form_over_the_lowest_state_of_Cl_here_eV": {"r²SCAN": 0.28, "PBEsol": 0.47, "RPBE": 0.24}, "main_hops": [{"hop": 1, "between_forms": ["A", "B"], "atoms_that_move_A": [["Cu", 2.44], ["Cl", 1.21]], "Cl_at_the_top": {"neighbours_A": {"Cu": [2.37, 2.4, 2.42, 2.52, 2.59, 2.71, 2.75, 2.82, 2.86, 2.86, 2.94]}, "next_atom_beyond_those_A": 3.04, "Voronoi_volume_A3": 13.3, "Bader_charge_e": -0.6}, "top_over_its_two_ends_eV": {"r²SCAN": [1.16, 0.3]}, "top_over_the_lowest_form_eV": {"r²SCAN": 1.16}}], "lowest_route_in_any_direction": {"hops_in_a_repeat": 7, "repeat_A": 2.53, "highest_hop": 1, "migration_barrier_eV": {"r²SCAN": 1.16, "PBEsol": 1.12, "RPBE": 1.01}}}, {"defect": "Cl as an interstitial, or on a site beside an interstitial Cu atom", "not_calculated": "The learned potential put this defect's forms, and any routes that it found, over 1 eV above another's."}], "at_the_interface": [{"defect": "Cl on a site", "searched": {"PET-MAD": {"starts": 26, "forms": 10}, "r²SCAN": {"forms": 5}}, "forms": [{"form": "A", "Cl": {"height_A": -0.64, "neighbours_A": {"C": [1.8]}, "next_atom_beyond_those_A": 2.63, "Voronoi_volume_A3": 12.7, "from_the_nearest_Cu_site_A": 0.36, "Bader_charge_e": -0.4}, "over_the_lowest_form_eV": {"r²SCAN": 0.0}}], "lowest_form_over_the_lowest_state_of_Cl_here_eV": {"r²SCAN": 0.2, "PBEsol": 0.01, "RPBE": 0.25}}, {"defect": "Cl in place of Cu, with one Cu vacancy", "searched": {"PET-MAD": {"starts": 240, "forms": 170, "paths": 403}, "r²SCAN": {"forms": 21, "paths": 16, "further_tops_looked_at": 5}}, "forms": [{"form": "A", "Cl": {"height_A": -0.71, "neighbours_A": {"C": [1.83]}, "next_atom_beyond_those_A": 2.34, "Voronoi_volume_A3": 15.1, "from_the_nearest_Cu_site_A": 0.83, "Bader_charge_e": -0.38}, "emptiest_Cu_site_before_it_was_emptied": {"height_A": -0.87, "neighbours_A": {"C": [2.27, 2.46, 2.89], "Cu": [2.42, 2.49, 2.49, 2.54, 2.56, 2.57, 2.58, 2.6, 2.61], "Si": [2.71]}, "next_atom_beyond_those_A": 3.08, "Voronoi_volume_A3": 11.4}, "nearest_atom_to_that_site_now_A": 1.64, "Cl_to_that_A": 1.64, "over_the_lowest_form_eV": {"r²SCAN": 0.0}}, {"form": "B", "Cl": {"height_A": -1.43, "neighbours_A": {"Cu": [2.27, 2.28, 2.33, 2.49, 2.58, 2.7, 2.74, 2.74, 2.79]}, "next_atom_beyond_those_A": 2.92, "Voronoi_volume_A3": 12.7, "from_the_nearest_Cu_site_A": 0.64, "Bader_charge_e": -0.56}, "emptiest_Cu_site_before_it_was_emptied": {"height_A": -0.91, "neighbours_A": {"C": [2.29, 2.49, 2.94], "Cu": [2.43, 2.47, 2.47, 2.52, 2.55, 2.56, 2.57, 2.57, 2.61], "Si": [2.51]}, "next_atom_beyond_those_A": 3.51, "Voronoi_volume_A3": 11.3}, "nearest_atom_to_that_site_now_A": 2.21, "Cl_to_that_A": 4.17, "over_the_lowest_form_eV": {"r²SCAN": 1.26}}], "lowest_form_over_the_lowest_state_of_Cl_here_eV": {"r²SCAN": 0.0, "PBEsol": 0.0, "RPBE": 0.0}, "main_hops": [{"hop": 1, "between_forms": ["A", "B"], "atoms_that_move_A": [["Cu", 2.41], ["Cl", 1.75]], "Cl_at_the_top": {"height_A": -1.12, "neighbours_A": {"Cu": [2.29, 2.3, 2.34, 2.49, 2.64, 2.84], "C": [2.43]}, "next_atom_beyond_those_A": 2.95, "Voronoi_volume_A3": 13.2, "Bader_charge_e": -0.53, "moment_muB": 0.05}, "top_over_its_two_ends_eV": {"r²SCAN": [1.65, 0.39]}, "top_over_the_lowest_form_eV": {"r²SCAN": 1.65}}], "lowest_route_along_[-101]": {"hops_in_a_repeat": 24, "repeat_A": {"[-101]": 6.32, "[1-21]": 6.57}, "highest_hop": 1, "migration_barrier_eV": {"r²SCAN": 1.65, "PBEsol": 1.68, "RPBE": 1.51}}, "lowest_route_along_[1-21]": {"hops_in_a_repeat": 24, "repeat_A": {"[-101]": 6.32, "[1-21]": 6.57}, "highest_hop": 1, "migration_barrier_eV": {"r²SCAN": 1.65, "PBEsol": 1.68, "RPBE": 1.51}}}, {"defect": "Cl as an interstitial, or on a site beside an interstitial Cu atom", "not_calculated": "The learned potential put this defect's forms, and any routes that it found, over 1 eV above another's."}], "result": {"in the perfect crystal": {"carried_in_r²SCAN_by": "Cl in place of Cu, with one Cu vacancy", "activation_energy_eV": {"r²SCAN": 1.44, "PBEsol": 1.6, "RPBE": 1.24}}, "along [-101]": {"carried_in_r²SCAN_by": "Cl in place of Cu, with one Cu vacancy", "activation_energy_eV": {"r²SCAN": 1.65, "PBEsol": 1.68, "RPBE": 1.51}}, "along [1-21]": {"carried_in_r²SCAN_by": "Cl in place of Cu, with one Cu vacancy", "activation_energy_eV": {"r²SCAN": 1.65, "PBEsol": 1.68, "RPBE": 1.51}}, "segregation_energy_eV_negative_if_bound": {"r²SCAN": -0.97, "PBEsol": -0.75, "RPBE": -0.97}, "easiest_top_over_the_lowest_state_in_the_perfect_crystal_eV": {"r²SCAN": 0.68, "PBEsol": 0.93, "RPBE": 0.54}, "easiest_direction_less_the_perfect_crystal_eV": {"r²SCAN": 0.21, "PBEsol": 0.09, "RPBE": 0.26}, "agreement": "The methods agree on the sign. In r²SCAN, PBEsol and RPBE the activation energy is higher along the interface. They span 0.17 eV, or 65% of the largest.", "with_the_segregation_energy_counted": {"about": "That difference plus the segregation energy is the change in the activation energy of the flux of Cl, while it's dilute and in equilibrium with the perfect crystal. A strongly bound one soon fills its sites, and then gains less.", "easiest_direction_less_the_perfect_crystal_eV": {"r²SCAN": -0.77, "PBEsol": -0.67, "RPBE": -0.71}, "agreement": "The methods agree on the sign. In r²SCAN, PBEsol and RPBE that flux has a lower activation energy along the interface. They span 0.10 eV, or 13% of the largest."}, "second_code": "On the same structures and the relaxations' k-points, r²SCAN gives the easiest route a migration barrier of 1.64 eV in our DFT code and 1.68 eV in VASP, 2% apart.", "log10_rates": {"about": "The common logarithm of (kT/h) exp(−E/kT), per second, with that activation energy as E. The prefactor is assumed, and entropies and correlation are left out, so it may be off by a few powers of ten.", "at_100_C": {"easiest direction": {"r²SCAN": -9.4, "PBEsol": -9.8, "RPBE": -7.5, "spread": 2.3}, "perfect crystal": {"r²SCAN": -6.6, "PBEsol": -8.7, "RPBE": -3.9, "spread": 4.8}}, "at_400_C": {"easiest direction": {"r²SCAN": 0.8, "PBEsol": 0.6, "RPBE": 1.8, "spread": 1.2}, "perfect crystal": {"r²SCAN": 2.4, "PBEsol": 1.2, "RPBE": 3.9, "spread": 2.7}}}}, "structures": {"of": "Cl in place of Cu, with one Cu vacancy, at the interface, relaxed in r²SCAN", "cell_A": [[8.8487, 2.1895, 0.0], [-6.3205, 6.5684, 0.0], [0.0, 0.0, 24.6943]], "interface_at_z_A": 12.35, "symbols": "C C C C C C C C C Si Si Si Si Si Si Si Si Si Cu Cu Cu Cu Cu Cu Cu Cu Cu Cu Cu Cu Cu C C C C C C C C C Si Si Si Si Si Si Si Si Si C C C C C C C C C Si Si Si Si Si Si Si Si Si C C C C C C C C C Si Si Si Si Si Si Si Si Si Cu Cu Cu Cu Cu Cu Cu Cu Cu Cu Cu Cu Cu Cu Cu Cu Cu Cu Cu Cu Cu Cu Cu Cu Cu Cu Cu Cu Cu Cu Cu Cu Cu Cu Cu Cu Cu Cu Cu Cu Cu Cu Cu Cu Cu Cu Cu Cu Cu Cu Cu Cu Cu Cu Cu Cu Cu Cu Cu Cu Cu Cu Cu Cu Cu Cu Cu Cu Cu Cu Cu Cu Cu Cu Cu Cu Cl", "lowest_form_A": [[4.63, 6.55, 20.83], [0.0, 0.0, 20.83], [1.68, 5.85, 20.83], [-2.1, 2.19, 20.83], [5.89, 1.47, 20.83], [-1.26, 5.11, 20.84], [3.79, 3.65, 20.83], [-3.38, 7.29, 20.83], [0.86, 2.93, 20.83], [-2.52, 3.89, 21.5], [-4.64, 6.06, 21.48], [3.36, 5.35, 21.5], [-0.4, 1.71, 21.48], [1.25, 7.56, 21.48], [0.43, 4.63, 21.5], [5.48, 3.18, 21.5], [-1.69, 6.81, 21.5], [2.54, 2.43, 21.5], [5.08, 4.35, 23.7], [3.79, 6.54, 23.66], [0.0, 0.0, 23.53], [-1.2, 2.2, 23.7], [-2.51, 4.33, 23.79], [-3.81, 6.51, 23.7], [1.3, 2.2, 23.66], [0.04, 4.42, 23.79], [-1.32, 6.58, 23.79], [3.76, 2.18, 23.7], [2.54, 4.41, 23.7], [1.23, 6.62, 23.7], [6.3, 2.21, 23.66], [-0.42, 8.03, 13.28], [3.8, 3.71, 13.23], [2.96, 0.77, 13.47], [1.71, 5.86, 13.3], [0.85, 2.94, 13.26], [0.02, 0.02, 13.31], [-1.26, 5.13, 13.23], [6.74, 4.4, 13.29], [-4.18, 4.42, 13.26], [1.28, 7.57, 13.87], [5.47, 3.18, 13.85], [-1.62, 6.82, 13.94], [3.4, 5.39, 13.88], [2.54, 2.53, 13.91], [-4.66, 6.07, 13.92], [0.44, 4.65, 13.88], [-0.41, 1.72, 13.87], [-2.52, 3.91, 13.89], [5.48, 3.18, 15.78], [3.38, 5.38, 15.79], [2.54, 2.47, 15.8], [1.27, 7.56, 15.79], [0.42, 4.64, 15.79], [-0.42, 1.72, 15.79], [-1.68, 6.82, 15.81], [-2.52, 3.91, 15.79], [-4.63, 6.1, 15.81], [7.17, 2.69, 16.4], [5.06, 4.88, 16.41], [4.22, 1.97, 16.42], [2.95, 7.07, 16.42], [2.11, 4.17, 16.42], [1.27, 1.24, 16.41], [0.02, 6.34, 16.43], [-0.83, 3.42, 16.42], [-2.94, 5.6, 16.43], [5.07, 4.87, 18.31], [2.95, 7.07, 18.32], [2.11, 4.15, 18.31], [7.17, 2.69, 18.3], [0.0, 6.34, 18.32], [-0.83, 3.42, 18.31], [4.21, 1.96, 18.31], [-2.95, 5.6, 18.32], [1.27, 1.23, 18.31], [-2.1, 2.2, 18.94], [4.64, 6.57, 18.94], [3.8, 3.66, 18.94], [0.0, 0.01, 18.93], [1.69, 5.85, 18.94], [0.85, 2.93, 18.94], [5.9, 1.48, 18.94], [-1.26, 5.12, 18.95], [-3.37, 7.3, 18.94], [6.32, 3.64, 1.08], [5.03, 5.81, 1.1], [-5.08, 5.8, 1.04], [0.01, 1.43, 1.04], [-1.26, 3.62, 1.12], [-2.55, 5.81, 1.12], [2.53, 1.42, 1.09], [1.27, 3.61, 1.11], [-0.01, 5.83, 1.12], [5.05, 1.46, 1.11], [3.78, 3.63, 1.1], [2.5, 5.81, 1.09], [1.25, 8.02, 1.05], [7.58, 2.88, 3.12], [-2.55, 2.88, 3.15], [-3.82, 5.06, 3.14], [1.25, 0.68, 3.12], [-0.0, 2.86, 3.14], [-1.28, 5.06, 3.16], [-2.54, 7.25, 3.16], [2.52, 2.86, 3.16], [1.25, 5.06, 3.16], [-0.01, 7.26, 3.15], [5.05, 2.88, 3.16], [3.77, 5.06, 3.16], [2.5, 7.25, 3.13], [-2.56, 4.31, 5.2], [-3.81, 6.5, 5.2], [1.25, 2.11, 5.2], [-0.03, 4.3, 5.21], [-1.28, 6.5, 5.21], [3.78, 2.12, 5.21], [2.5, 4.3, 5.22], [1.24, 6.5, 5.21], [6.31, 2.13, 5.2], [5.03, 4.31, 5.21], [3.76, 6.5, 5.2], [-0.02, -0.07, 5.19], [-1.29, 2.12, 5.19], [-1.31, 3.55, 7.27], [-2.55, 5.74, 7.25], [2.51, 1.37, 7.26], [1.22, 3.55, 7.26], [-0.02, 5.73, 7.28], [5.06, 1.38, 7.25], [3.77, 3.56, 7.28], [2.49, 5.74, 7.28], [1.25, 7.93, 7.26], [6.3, 3.57, 7.27], [5.01, 5.74, 7.27], [-5.08, 5.75, 7.25], [-0.04, 1.37, 7.23], [-0.08, 2.79, 9.3], [-1.3, 4.98, 9.34], [-2.5, 7.18, 9.23], [2.5, 2.81, 9.31], [1.24, 4.95, 9.36], [0.01, 7.16, 9.32], [5.03, 2.81, 9.33], [3.74, 4.99, 9.37], [2.52, 7.19, 9.32], [7.54, 2.8, 9.33], [-2.62, 2.82, 9.36], [-3.82, 5.01, 9.3], [1.21, 0.63, 9.27], [1.06, 2.16, 11.35], [-0.08, 4.22, 11.43], [-1.12, 6.36, 11.42], [2.55, 4.18, 11.48], [1.37, 6.36, 11.37], [6.24, 1.97, 11.36], [4.96, 4.17, 11.46], [3.86, 6.5, 11.38], [-0.04, -0.1, 11.34], [-1.46, 2.04, 11.37], [-2.58, 4.32, 11.43], [2.95, 0.81, 11.64]], "top_of_the_easiest_route_A": [[4.63, 6.55, 20.83], [0.0, 0.0, 20.83], [1.68, 5.85, 20.83], [-2.1, 2.19, 20.83], [5.89, 1.47, 20.83], [-1.26, 5.11, 20.84], [3.79, 3.65, 20.83], [-3.38, 7.29, 20.83], [0.86, 2.93, 20.83], [-2.52, 3.89, 21.5], [-4.64, 6.06, 21.48], [3.36, 5.35, 21.5], [-0.4, 1.71, 21.48], [1.25, 7.56, 21.48], [0.43, 4.63, 21.5], [5.48, 3.18, 21.5], [-1.69, 6.81, 21.5], [2.54, 2.43, 21.5], [5.08, 4.35, 23.7], [3.79, 6.54, 23.66], [0.0, 0.0, 23.53], [-1.2, 2.2, 23.7], [-2.51, 4.33, 23.79], [-3.81, 6.51, 23.7], [1.3, 2.2, 23.66], [0.04, 4.42, 23.79], [-1.32, 6.58, 23.79], [3.76, 2.18, 23.7], [2.54, 4.41, 23.7], [1.23, 6.62, 23.7], [6.3, 2.21, 23.66], [-0.4, 8.06, 13.3], [3.8, 3.73, 13.24], [2.97, 0.75, 13.56], [1.71, 5.89, 13.32], [0.85, 2.97, 13.27], [0.01, 0.06, 13.32], [-1.23, 5.16, 13.23], [6.74, 4.41, 13.26], [-4.19, 4.47, 13.24], [1.28, 7.59, 13.89], [5.48, 3.2, 13.86], [-1.61, 6.84, 13.93], [3.4, 5.42, 13.88], [2.55, 2.52, 13.89], [-4.67, 6.11, 13.95], [0.45, 4.68, 13.89], [-0.42, 1.75, 13.88], [-2.51, 3.94, 13.81], [5.48, 3.19, 15.78], [3.39, 5.4, 15.79], [2.54, 2.48, 15.8], [1.28, 7.57, 15.8], [0.43, 4.66, 15.79], [-0.42, 1.74, 15.79], [-1.66, 6.84, 15.82], [-2.52, 3.93, 15.75], [-4.63, 6.11, 15.84], [7.17, 2.71, 16.41], [5.07, 4.9, 16.4], [4.23, 1.98, 16.42], [2.95, 7.08, 16.43], [2.12, 4.18, 16.42], [1.26, 1.26, 16.42], [0.02, 6.36, 16.43], [-0.84, 3.44, 16.41], [-2.94, 5.62, 16.42], [5.07, 4.88, 18.3], [2.96, 7.07, 18.32], [2.12, 4.16, 18.31], [7.17, 2.7, 18.31], [0.01, 6.35, 18.32], [-0.84, 3.43, 18.31], [4.22, 1.96, 18.31], [-2.94, 5.61, 18.32], [1.27, 1.24, 18.31], [-2.1, 2.21, 18.93], [4.64, 6.58, 18.94], [3.8, 3.67, 18.93], [0.0, 0.02, 18.93], [1.69, 5.86, 18.94], [0.85, 2.94, 18.94], [5.9, 1.48, 18.94], [-1.26, 5.12, 18.94], [-3.37, 7.31, 18.94], [6.31, 3.62, 1.08], [5.02, 5.78, 1.1], [-5.09, 5.78, 1.04], [0.0, 1.4, 1.04], [-1.27, 3.6, 1.12], [-2.55, 5.78, 1.12], [2.52, 1.4, 1.08], [1.26, 3.59, 1.11], [-0.02, 5.81, 1.12], [5.04, 1.44, 1.11], [3.78, 3.6, 1.1], [2.5, 5.79, 1.09], [1.25, 8.0, 1.06], [7.57, 2.83, 3.12], [-2.56, 2.83, 3.15], [-3.83, 5.01, 3.14], [1.24, 0.63, 3.12], [-0.02, 2.82, 3.14], [-1.29, 5.02, 3.16], [-2.55, 7.21, 3.15], [2.51, 2.82, 3.15], [1.24, 5.01, 3.16], [-0.02, 7.22, 3.16], [5.04, 2.84, 3.15], [3.76, 5.02, 3.16], [2.5, 7.21, 3.13], [-2.58, 4.24, 5.2], [-3.83, 6.43, 5.19], [1.23, 2.05, 5.19], [-0.04, 4.24, 5.22], [-1.3, 6.43, 5.21], [3.76, 2.05, 5.2], [2.49, 4.24, 5.21], [1.22, 6.43, 5.21], [6.29, 2.06, 5.2], [5.02, 4.25, 5.21], [3.74, 6.43, 5.21], [-0.03, -0.14, 5.19], [-1.3, 2.06, 5.2], [-1.34, 3.47, 7.28], [-2.58, 5.64, 7.26], [2.49, 1.28, 7.24], [1.2, 3.47, 7.26], [-0.05, 5.65, 7.29], [5.03, 1.29, 7.25], [3.75, 3.47, 7.26], [2.46, 5.65, 7.28], [1.23, 7.86, 7.26], [6.29, 3.48, 7.26], [4.99, 5.65, 7.27], [-5.1, 5.66, 7.25], [-0.05, 1.29, 7.24], [-0.11, 2.71, 9.32], [-1.34, 4.87, 9.38], [-2.52, 7.03, 9.22], [2.45, 2.72, 9.26], [1.2, 4.86, 9.38], [-0.0, 7.07, 9.33], [5.05, 2.72, 9.3], [3.72, 4.87, 9.35], [2.5, 7.08, 9.32], [7.54, 2.71, 9.35], [-2.64, 2.72, 9.35], [-3.86, 4.89, 9.33], [1.18, 0.52, 9.28], [0.99, 2.06, 11.39], [-0.16, 4.12, 11.48], [-1.08, 6.26, 11.44], [2.51, 4.12, 11.5], [1.35, 6.29, 11.38], [6.3, 1.9, 11.37], [4.96, 4.06, 11.45], [3.8, 6.25, 11.36], [0.03, -0.21, 11.36], [-1.49, 1.98, 11.36], [-3.47, 5.73, 11.67], [3.22, 1.39, 11.22]]}, "run_times": ["search for forms and paths on the learned potential PET-MAD, 20 runs (107 to 163 atoms): 2 to 2,142 s each on 8 vCPUs (AMD EPYC, AMD EPYC 9755, Intel Xeon).", "search for forms and paths on the learned potential PET-MAD, 3 runs (162 to 164 atoms): 57 to 8,257 s each on 16 vCPUs (AMD EPYC, AMD EPYC 9755, Intel Xeon).", "force constants on the learned potential PET-MAD, from which DFT's optimiser starts, 14 runs (162 to 163 atoms): 46 to 520 s each on 8 vCPUs (AMD EPYC, AMD EPYC 9755, Intel Xeon).", "r²SCAN relaxations of forms, paths and saddles in our DFT code, 18 runs (162 to 163 atoms): 10 to 178 s each on one H100.", "r²SCAN single point, with a search for lower electronic states, in our DFT code, 9 runs (107 to 163 atoms): 32 to 63 s each on one H100.", "PBEsol stresses of the perfect crystal, for its lattice, in our DFT code (1 atoms): 4 s on 16 vCPUs (AMD EPYC).", "PBEsol single point, with a search for lower electronic states, in our DFT code, 3 runs (162 to 163 atoms): 27 to 42 s each on one H100.", "RPBE stresses of the perfect crystal, for its lattice, in our DFT code (1 atoms): 5 s on 16 vCPUs (AMD EPYC).", "RPBE single point, with a search for lower electronic states, in our DFT code, 3 runs (162 to 163 atoms): 25 to 50 s each on one H100.", "PBEsol single point, with a search for lower electronic states, in our DFT code (163 atoms): 26 s on one H200.", "RPBE single point, with a search for lower electronic states, in our DFT code (163 atoms): 27 s on one H200.", "r²SCAN relaxations of forms, paths and saddles in our DFT code, 5 runs (107 to 108 atoms): 131 to 845 s each on 8 vCPUs (AMD EPYC, Intel Xeon).", "PBEsol single point, with a search for lower electronic states, in our DFT code, 4 runs (107 to 108 atoms): 364 to 733 s each on 8 vCPUs (AMD EPYC, Intel Xeon).", "RPBE single point, with a search for lower electronic states, in our DFT code, 4 runs (107 to 108 atoms): 389 to 1,819 s each on 8 vCPUs (AMD EPYC, AMD EPYC 9755, Intel Xeon).", "r²SCAN single point, with a search for lower electronic states, in our DFT code (108 atoms): 371 s on 16 vCPUs (AMD EPYC)."]}